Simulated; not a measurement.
{"formula": "Bi7Nb3O18", "space_group": "P1", "property": "surface energy and band edges", "of": {"face": "(0 1 0)", "terminations": ["O, with BiO at 0.43 Å beneath it as cut", "O, with NbO at 0.29 Å beneath it as cut"]}, "method": {"name": "r²SCAN on a slab, with HSE06 for the band edges that are marked so", "program": "dft", "known_error": "We haven't tested such a face's values against measurement."}, "notes": ["The cut isn't flat, but goes round some atoms.", "The cut breaks 12.6 Bi–O (2.16 to 2.61 Å) and 3.6 Nb–O (1.96 to 2.05 Å) bonds per nm², for the two new faces together.", "The slab's two sides differ, so its energy and stress are their means, and any pair of numbers is in the order of the terminations.", "The slab is bare and stoichiometric. A learned potential (PET-OMat) chose its cut and starting positions, from which r²SCAN relaxed it, with its middle held. A reconstruction may have been missed."], "caution": "Some of these results are doubtful; see the notes after them.", "structure": {"cell": {"a": 6.668, "b": 7.623, "c": 16.656, "alpha": 103.24, "beta": 94.14, "gamma": 89.88}, "sites": [["Bi", "1a", 0, 0, 0], ["Bi", "1a", 0.0015, 0.4763, 0.9748], ["Bi", "1a", 0.1232, 0.5371, 0.6171], ["Bi", "1a", 0.1406, 0.034, 0.585], ["Bi", "1a", 0.2925, 0.9032, 0.7952], ["Bi", "1a", 0.3558, 0.3866, 0.7932], ["Bi", "1a", 0.4653, 0.7543, 0.0148], ["Bi", "1a", 0.4717, 0.2506, 0.0156], ["Bi", "1a", 0.6207, 0.8027, 0.6151], ["Bi", "1a", 0.6341, 0.2884, 0.5858], ["Bi", "1a", 0.6558, 0.0942, 0.1995], ["Bi", "1a", 0.7116, 0.5876, 0.1878], ["Bi", "1a", 0.9094, 0.7052, 0.4107], ["Bi", "1a", 0.9807, 0.2176, 0.4032], ["Nb", "1a", 0.1827, 0.8373, 0.1869], ["Nb", "1a", 0.1871, 0.3336, 0.1899], ["Nb", "1a", 0.4289, 0.4612, 0.4153], ["Nb", "1a", 0.4283, 0.9552, 0.409], ["Nb", "1a", 0.828, 0.6408, 0.7931], ["Nb", "1a", 0.832, 0.1337, 0.7889], ["O", "1a", 0.1171, 0.5028, 0.4337], ["O", "1a", 0.1224, 0.9274, 0.4429], ["O", "1a", 0.1278, 0.5774, 0.7581], ["O", "1a", 0.1327, 0.1736, 0.7752], ["O", "1a", 0.1322, 0.5953, 0.1989], ["O", "1a", 0.1592, 0.312, 0.0578], ["O", "1a", 0.1628, 0.7367, 0.0595], ["O", "1a", 0.2405, 0.0745, 0.1568], ["O", "1a", 0.2865, 0.8257, 0.6622], ["O", "1a", 0.3016, 0.9282, 0.2965], ["O", "1a", 0.3054, 0.9779, 0.9635], ["O", "1a", 0.3088, 0.3613, 0.2959], ["O", "1a", 0.3125, 0.4678, 0.9316], ["O", "1a", 0.3326, 0.3179, 0.644], ["O", "1a", 0.3511, 0.217, 0.4355], ["O", "1a", 0.4593, 0.9723, 0.5348], ["O", "1a", 0.4656, 0.6941, 0.39], ["O", "1a", 0.4696, 0.562, 0.5333], ["O", "1a", 0.4891, 0.3628, 0.1545], ["O", "1a", 0.4911, 0.7858, 0.1557], ["O", "1a", 0.5519, 0.0939, 0.8005], ["O", "1a", 0.5569, 0.6995, 0.7945], ["O", "1a", 0.6403, 0.0342, 0.0708], ["O", "1a", 0.6926, 1.0045, 0.3986], ["O", "1a", 0.6964, 0.3936, 0.3994], ["O", "1a", 0.7347, 0.5231, 0.0625], ["O", "1a", 0.7759, 0.1363, 0.6702], ["O", "1a", 0.7879, 0.5348, 0.6638], ["O", "1a", 0.8018, 0.4079, 0.8187], ["O", "1a", 0.8816, 0.7772, 0.5374], ["O", "1a", 0.8963, 0.8797, 0.7609], ["O", "1a", 0.9068, 0.1592, 0.9102], ["O", "1a", 0.9094, 0.8968, 0.1963], ["O", "1a", 0.9101, 0.2941, 0.2004], ["O", "1a", 0.9254, 0.7499, 0.9043], ["O", "1a", 0.9693, 0.2602, 0.5312]], "relaxed_in": "r²SCAN", "starting_structure": "a guess, made by putting other elements into another crystal's structure, and relaxing or resizing it with learned potentials", "slab": {"atoms": 168, "thickness_A": 22.3, "surface_cell": {"a": 6.67, "b": 16.66, "gamma": 85.9}}}, "values": {"mean_surface_energy_J_per_m2": 0.63, "ionisation_energy_eV": null, "electron_affinity_eV": null, "mean_tensile_surface_stress_averaged_over_directions_N_per_m": 0.2, "outer_atoms_move_out_from_slab_middle_A": [{"O": -0.33}, {"O": -0.12}]}, "ground_state": {"method": "r²SCAN", "program": "dft", "energy_above_hull_meV_per_atom": 1, "magnetic_order": "none"}, "notes_on_the_results": {"notes": ["Once relaxed, the slab seems to have an electric field inside, which tilts its levels from one face to the other. So its levels are unreliable, and aren't given as values.", "Relaxing forms new Bi–O bonds of 2.04 Å in place of severed ones.", "It moves O atoms by up to 2.4 Å, so the values are of a face that has rearranged, and may no longer end as it was cut.", "The values leave out spin–orbit coupling, which takes the crystal's gap from 2.50 to 2.50 eV, and can move both band edges.", "The remaining notes are on the crystal's structure and ground state.", "Without spin–orbit coupling, a wide gap in r²SCAN of an oxide of Bi is typically within about 10% of the measured edge of absorption."]}, "run_times": {"this_property": ["The learned potential PET-OMat, first guess at the structure, which DFT may not use (56 atoms): 18 s on 4 vCPUs (AMD EPYC).", "The learned potential PET-OMat, screening and relaxations of candidate slabs, 6 runs: from 4.0 min (at most 128 atoms, 1 face) to 20 min (at most 128 atoms, 9 faces) on 16 vCPUs (AMD EPYC), summing to 48 min.", "r²SCAN single point, 35 runs: from 36 s (56 atoms, 18 k-points) to 27 min (168 atoms, 36 k-points, cell with vacuum) on 16 vCPUs, summing to 4.8 h.", "r²SCAN relaxation in a fixed cell, 4 runs (3 k-points, cell with vacuum): from 76 s (112 atoms, 9 steps) to 3.4 min (168 atoms, 9 steps) on 16 vCPUs, summing to 9.6 min.", "r²SCAN single point with band energies, 4 runs: from 18 s (56 atoms, 9 k-points, bands at 1 k-point) to 13 min (168 atoms, 6 k-points, bands at 17 k-points, cell with vacuum) on 16 vCPUs, summing to 19 min.", "HSE06 single point with band energies (56 atoms, 12 k-points, bands at 2 k-points): 2.3 min on 32 vCPUs (Intel Xeon).", "HSE06 single point (112 atoms, 2 k-points, cell with vacuum): 4.9 min on 16 vCPUs (Intel Xeon).", "Together these used 100 vCPU-hours.", "These runs were for 10 cuts of its faces together."]}}